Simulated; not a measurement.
{"material": "Pm-3m CoGa(110) on P6₃mc CdSe(11-20)", "family": "metals on semiconductors and insulators", "design": {"substrate": "CdSe", "film": "CoGa", "fit": 1}, "method": "One abrupt interface between two stoichiometric slabs in vacuum, at 0 K, with the film strained to the substrate. Indices are on the axes of each space group's standard setting. Each crystal was relaxed beforehand in r²SCAN+rVV10 in VASP. The learned potential PET-MAD ranked its faces and endings, and with D3 chose the arrangement, and but for magnetic metals and some other magnets set the film's thinning and inner displacements and each slab's far face, which DFT holds as they are. r²SCAN+rVV10 in our DFT code (PAW, 480 eV, dipole correction) relaxed up to 6 Å on each side of the interface, and the same atoms of each slab alone, for up to three pairs of endings. The values are those of the pair with the highest work of separation less the cost of its two cuts, which is the potential's less what the bare slabs gain in DFT. Band edges are those of the unstrained bulk crystals in HSE06, plus any spin–orbit shift from r²SCAN in VASP, lined up by the atoms' potentials in each slab's middle, and followed to the interface along any field there.", "check_against_measurements": {"summary": "The barriers were compared with published measurements on 249 pairs, whatever face was measured and with a pair's two barriers related by its measured gap, and were 0.45 eV off for electrons and 0.53 for holes (root mean square), with the largest misses on wide gaps. Their differences between two substrates under one metal beat predicting none, though for electrons only narrowly without the gaps of over 5 eV, but those between two metals on one substrate didn't: they were 0.44 eV off against 0.38, though 70% of those measured at 0.2 eV or more had the right sign. The works were compared with those of 62 pairs, mostly from liquid drops on ceramics or glass and then raised by 28% (the median by which the solid metals' calculated surface energies exceed their liquids' measured surface tensions), and were 0.76 J/m² too high on average, most of all on nitrides, SiC and diamond, and their differences were worse than predicting none (1.04 against 0.54 J/m²). The dipole is unchecked. Where two metals' barriers were calculated to differ by 0.65 eV or more, the measured difference was typically a third of that, so a ranking of metals is the calculation's, and may not hold in real contacts. The 25 electron barriers that were calculated at 0.6 eV or less, with 1.5 eV or more for holes, were 0.5 eV too low on average. About a fifth of the library was added after this comparison: most of its magnets, ordered alloys and semimetals, every crystal of over 24 atoms, and those with Pr, Nd or a noble gas. Eleven electron barriers with those metals, seven of them Cr's, were then 0.77 eV off, or 0.43 without Cr on BN, which was 2.2 eV too low. Three more were stopped unfinished.", "properties": {"electron barrier": {"bar": "missed, with an error in a change of substrate of 0.63 eV, against a bar of 0.40 and 1.31 for predicting no change", "least_change_taken_as_resolved": "0.65 eV"}, "hole barrier": {"bar": "missed, with an error in a change of substrate of 0.80 eV, against a bar of 0.40 and 1.71 for predicting no change", "least_change_taken_as_resolved": "0.8 eV"}}, "failed": {"a barrier's change between two metals on one substrate": "an error of 0.44 eV, against a bar of 0.40 and 0.38 for predicting no change", "work of separation": "an error in a change of 1.04 J/m², against a bar of 0.45 and 0.54 for predicting no change"}}, "known_limit": "Against measurements of liquid metals on crystals with a gap, this method's works of separation did worse than predicting no change. They are those of ideal, clean faces, and can be many times the measured ones, above all on diamond, SiC and nitrides.", "warnings": ["CoGa is taken to have no magnetic order, and so has no spin here, whether or not r²SCAN would give it a moment.", "Nothing tests how far the two crystals would react in time, or whether this interface could be grown. Other faces, endings or oxygen contents can give very different values."], "caution": "Some of these results are doubtful; see the notes after them.", "substrate": {"formula": "CdSe", "space_group": "P6_3mc", "lattice_lengths_A": [4.328, 4.328, 7.049], "face": "(11-20)", "cells_in_the_ending": 1, "outer_planes_before_relaxing": "Cd₂Se₂, Cd₂Se₂ at 2.2 Å", "on_the_relaxed_bare_face": "each element's outermost atom lies at a depth of 0.0 Å for Se and 0.7 Å for Cd", "hse06_gap_eV": 1.46, "r2scan_rvv10_gap_without_spin_orbit_coupling_eV": 1.08, "spin_orbit_coupling_included": true, "bare_ionisation_energy_eV": 6.15, "bare_electron_affinity_eV": 4.69}, "film": {"formula": "CoGa", "space_group": "Pm-3m", "lattice_lengths_A": [2.836, 2.836, 2.836], "face": "(110)", "cells_in_the_ending": 1, "outer_planes_before_relaxing": "CoGa, CoGa at 2.0 Å", "on_the_relaxed_bare_face": "each element's outermost atom lies at a depth of 0.0 Å for Ga and 0.3 Å for Co", "note": "The lattice lengths are the unstrained crystal's, and the bare levels the strained film's.", "bare_work_function_eV": 5.0}, "fit": "9 cells of CoGa(110) on 2 of CdSe(11-20), with [1-1-2] along [0001], in 105.7 Å² and 196 atoms; the film is strained by +1.8% and +1.5% in the plane and −1.1% along its normal", "values": {"electron_barrier_eV": -0.14, "hole_barrier_eV": 1.6, "work_of_separation_J_per_m2": 1.09, "shortest_distance_across_A": 2.44, "interface_dipole_eV": 0.46}, "standard_errors": {"electron_barrier_eV": 0.2, "hole_barrier_eV": 0.2, "interface_dipole_eV": 0.2}, "definitions": {"electron_barrier_eV": "The substrate's conduction edge less the Fermi level.", "hole_barrier_eV": "The Fermi level less the substrate's valence edge.", "work_of_separation_J_per_m2": "The energy to part the interface into two relaxed slabs, with the film still strained.", "shortest_distance_across_A": "The shortest distance between an atom of the substrate and one of the film.", "interface_dipole_eV": "How far joining raises the film's levels against the substrate's, from where a common vacuum level puts them.", "standard_errors": "Rough allowances for tied endings, a field in a slab, charge in r²SCAN's bands or a semimetal's gap on the k-mesh. They aren't statistical, and leave out the method's own error."}, "search": ["the learned potential PET-MAD, with D3's dispersion, relaxed 32 placings, and has a work of separation of 1.11 J/m² for this one", "CdSe ends, before relaxing and in one cell of its face, in Cd₂Se₂, Cd₂Se₂ at 2.2 Å", "CoGa ends, before relaxing and in one cell of its face, in CoGa, CoGa at 2.0 Å"], "other_endings": [], "bonding": "shortest distance across 2.44 Å (Co–Se, the film's atom first); contacts within 1.17 times their covalent radii and 0.7 Å of both atoms' shortest: Co–Se 5.7 per nm² at 2.44–2.59 Å, Ga–Se 1.9 per nm² at 2.54–2.58 Å, Co–Cd 6.6 per nm² at 2.54–2.94 Å, Ga–Cd 4.7 per nm² at 2.69–2.99 Å", "structure": {"cell_A": [[7.049, 0.0, 0.0], [0.0, 14.994, 0.0], [0.0, 0.0, 48.0]], "symbols": "Cd Cd Se Se Cd Cd Se Se Cd Cd Se Se Cd Cd Se Se Cd Cd Se Se Cd Cd Se Se Cd Cd Se Se Cd Cd Se Se Cd Cd Se Se Cd Cd Se Se Cd Cd Se Se Cd Cd Se Se Cd Cd Se Se Cd Cd Se Se Cd Cd Se Se Cd Cd Se Se Cd Cd Se Se Cd Cd Se Se Cd Cd Se Se Cd Cd Se Se Cd Cd Se Se Cd Cd Se Se Co Ga Co Ga Co Ga Co Ga Co Ga Co Ga Co Ga Co Ga Co Ga Co Ga Co Ga Co Ga Co Ga Co Ga Co Ga Co Ga Co Ga Co Ga Co Ga Co Ga Co Ga Co Ga Co Ga Co Ga Co Ga Co Ga Co Ga Co Ga Co Ga Co Ga Co Ga Co Ga Co Ga Co Ga Co Ga Co Ga Co Ga Co Ga Co Ga Co Ga Co Ga Co Ga Co Ga Co Ga Co Ga Co Ga Co Ga Co Ga Co Ga Co Ga Co Ga Co Ga Co Ga Co Ga", "substrate_atoms": 88, "positions_from_the_learned_potential_A": [[6.67, 4.56, 7.7], [3.14, 2.93, 7.7], [4.26, 5.13, 7.0], [0.74, 2.36, 7.0], [7.03, 1.24, 9.24], [3.5, 6.25, 9.24], [4.35, 1.27, 9.34], [0.82, 6.22, 9.34], [7.02, 4.98, 11.52], [3.49, 2.51, 11.52], [4.36, 5.01, 11.45], [0.84, 2.48, 11.45], [7.05, 1.25, 13.64], [3.52, 6.25, 13.64], [4.39, 1.25, 13.64], [0.87, 6.25, 13.64], [7.05, 5.0, 15.8], [3.52, 2.5, 15.8], [4.39, 5.0, 15.8], [0.87, 2.5, 15.8], [7.05, 1.25, 17.97], [3.52, 6.25, 17.97], [4.39, 1.25, 17.97], [0.87, 6.25, 17.97], [7.05, 5.0, 20.13], [3.52, 2.5, 20.13], [4.39, 5.0, 20.13], [0.87, 2.5, 20.13], [7.05, 1.25, 22.29], [3.52, 6.25, 22.29], [4.39, 1.25, 22.29], [0.87, 6.25, 22.29], [7.02, 5.01, 24.43], [3.4, 2.53, 24.36], [4.39, 4.98, 24.49], [0.77, 2.52, 24.48], [6.77, 1.3, 26.58], [3.74, 6.1, 26.77], [4.16, 1.25, 26.53], [1.07, 6.4, 26.46], [0.82, 5.57, 28.85], [2.73, 0.95, 28.68], [3.86, 4.56, 29.05], [0.49, 2.6, 28.71], [6.67, 12.06, 7.7], [3.14, 10.42, 7.7], [4.26, 12.63, 7.0], [0.74, 9.86, 7.0], [7.03, 8.74, 9.24], [3.5, 13.75, 9.24], [4.35, 8.77, 9.34], [0.82, 13.71, 9.34], [7.02, 12.48, 11.52], [3.49, 10.01, 11.52], [4.36, 12.51, 11.45], [0.84, 9.98, 11.45], [7.05, 8.75, 13.64], [3.52, 13.74, 13.64], [4.39, 8.75, 13.64], [0.87, 13.74, 13.64], [7.05, 12.5, 15.8], [3.52, 10.0, 15.8], [4.39, 12.5, 15.8], [0.87, 10.0, 15.8], [7.05, 8.75, 17.97], [3.52, 13.74, 17.97], [4.39, 8.75, 17.97], [0.87, 13.74, 17.97], [7.05, 12.5, 20.13], [3.52, 10.0, 20.13], [4.39, 12.5, 20.13], [0.87, 10.0, 20.13], [7.05, 8.75, 22.29], [3.52, 13.74, 22.29], [4.39, 8.75, 22.29], [0.87, 13.74, 22.29], [7.04, 12.47, 24.4], [3.48, 9.91, 24.46], [4.4, 12.39, 24.38], [0.86, 9.99, 24.53], [0.14, 8.86, 26.82], [3.47, 13.72, 26.39], [4.56, 8.61, 26.55], [0.8, 13.86, 26.51], [6.78, 12.83, 28.6], [3.89, 9.49, 28.84], [4.17, 12.46, 28.61], [1.05, 10.38, 28.93], [5.99, 5.07, 40.74], [3.64, 4.24, 41.0], [4.81, 3.4, 38.83], [4.81, 5.9, 38.87], [5.99, 5.07, 36.88], [3.64, 4.23, 36.9], [4.81, 3.4, 34.93], [4.8, 5.91, 34.93], [5.95, 5.08, 32.99], [3.63, 4.25, 32.96], [4.69, 3.4, 31.03], [4.88, 6.05, 30.78], [1.29, 3.4, 40.74], [5.99, 2.57, 41.0], [0.11, 1.73, 38.83], [0.11, 4.23, 38.87], [1.29, 3.4, 36.88], [5.99, 2.57, 36.9], [0.11, 1.73, 34.91], [0.1, 4.24, 34.92], [1.27, 3.42, 32.99], [5.96, 2.57, 32.93], [0.02, 1.76, 30.95], [0.03, 4.23, 31.02], [3.64, 6.74, 40.74], [1.29, 5.9, 41.0], [2.46, 5.07, 38.83], [2.46, 7.57, 38.87], [3.64, 6.73, 36.88], [1.29, 5.9, 36.9], [2.46, 5.06, 34.94], [2.46, 7.57, 34.91], [3.64, 6.73, 32.96], [1.31, 5.9, 32.97], [2.48, 5.03, 31.0], [2.44, 7.55, 30.88], [5.99, 10.07, 40.74], [3.64, 9.24, 41.0], [4.81, 8.4, 38.83], [4.81, 10.9, 38.87], [5.99, 10.07, 36.88], [3.64, 9.23, 36.9], [4.81, 8.41, 34.93], [4.82, 10.91, 34.91], [6.02, 10.07, 32.98], [3.6, 9.24, 32.96], [4.76, 8.43, 31.1], [4.88, 10.89, 30.99], [1.29, 8.4, 40.74], [5.99, 7.57, 41.0], [0.11, 6.73, 38.83], [0.11, 9.23, 38.87], [1.29, 8.4, 36.88], [5.99, 7.57, 36.9], [0.11, 6.73, 34.94], [0.12, 9.23, 34.92], [1.27, 8.4, 32.96], [5.97, 7.56, 32.98], [0.14, 6.69, 31.1], [0.02, 9.07, 30.85], [3.64, 11.73, 40.74], [1.29, 10.9, 41.0], [2.46, 10.06, 38.83], [2.46, 12.56, 38.87], [3.64, 11.73, 36.88], [1.29, 10.9, 36.9], [2.46, 10.07, 34.93], [2.47, 12.57, 34.91], [3.65, 11.73, 32.94], [1.3, 10.89, 32.95], [2.42, 10.09, 31.0], [2.52, 12.64, 30.87], [5.99, 0.07, 40.74], [3.64, 14.23, 41.0], [4.81, 13.4, 38.83], [4.81, 0.9, 38.87], [5.99, 0.07, 36.88], [3.64, 14.23, 36.9], [4.83, 13.39, 34.9], [4.82, 0.89, 34.91], [5.99, 0.06, 32.9], [3.69, 14.22, 32.91], [4.89, 13.39, 30.86], [4.8, 0.91, 30.8], [1.29, 13.4, 40.74], [5.99, 12.57, 41.0], [0.11, 11.73, 38.83], [0.11, 14.23, 38.87], [1.29, 13.4, 36.88], [5.99, 12.56, 36.9], [0.11, 11.74, 34.91], [0.12, 14.23, 34.9], [1.3, 13.4, 32.95], [6.02, 12.57, 32.87], [0.26, 11.72, 30.97], [0.2, 14.29, 30.85], [3.64, 1.74, 40.74], [1.29, 0.91, 41.0], [2.46, 0.07, 38.83], [2.46, 2.57, 38.87], [3.64, 1.74, 36.88], [1.29, 0.9, 36.9], [2.47, 0.06, 34.91], [2.46, 2.56, 34.92], [3.65, 1.73, 32.99], [1.27, 0.92, 32.94], [2.49, 0.1, 31.07], [2.4, 2.55, 31.01]], "relaxed_positions_A": [[6.67, 4.56, 7.7], [3.14, 2.93, 7.7], [4.26, 5.13, 7.0], [0.74, 2.36, 7.0], [7.03, 1.24, 9.24], [3.5, 6.25, 9.24], [4.35, 1.27, 9.34], [0.82, 6.22, 9.34], [7.02, 4.98, 11.52], [3.49, 2.51, 11.52], [4.36, 5.01, 11.45], [0.84, 2.48, 11.45], [7.05, 1.25, 13.64], [3.52, 6.25, 13.64], [4.39, 1.25, 13.64], [0.87, 6.25, 13.64], [7.05, 5.0, 15.8], [3.52, 2.5, 15.8], [4.39, 5.0, 15.8], [0.87, 2.5, 15.8], [7.05, 1.25, 17.97], [3.52, 6.25, 17.97], [4.39, 1.25, 17.97], [0.87, 6.25, 17.97], [7.05, 5.0, 20.13], [3.52, 2.5, 20.13], [4.39, 5.0, 20.13], [0.87, 2.5, 20.13], [7.05, 1.25, 22.29], [3.52, 6.25, 22.29], [4.39, 1.25, 22.29], [0.87, 6.25, 22.29], [7.04, 5.03, 24.47], [3.41, 2.54, 24.38], [4.4, 4.98, 24.47], [0.78, 2.53, 24.45], [6.77, 1.29, 26.55], [3.77, 6.08, 26.8], [4.16, 1.25, 26.54], [1.1, 6.44, 26.45], [0.87, 5.58, 28.86], [2.67, 0.96, 28.7], [3.85, 4.52, 29.03], [0.47, 2.61, 28.66], [6.67, 12.06, 7.7], [3.14, 10.42, 7.7], [4.26, 12.63, 7.0], [0.74, 9.86, 7.0], [7.03, 8.74, 9.24], [3.5, 13.75, 9.24], [4.35, 8.77, 9.34], [0.82, 13.71, 9.34], [7.02, 12.48, 11.52], [3.49, 10.01, 11.52], [4.36, 12.51, 11.45], [0.84, 9.98, 11.45], [7.05, 8.75, 13.64], [3.52, 13.74, 13.64], [4.39, 8.75, 13.64], [0.87, 13.74, 13.64], [7.05, 12.5, 15.8], [3.52, 10.0, 15.8], [4.39, 12.5, 15.8], [0.87, 10.0, 15.8], [7.05, 8.75, 17.97], [3.52, 13.74, 17.97], [4.39, 8.75, 17.97], [0.87, 13.74, 17.97], [7.05, 12.5, 20.13], [3.52, 10.0, 20.13], [4.39, 12.5, 20.13], [0.87, 10.0, 20.13], [7.05, 8.75, 22.29], [3.52, 13.74, 22.29], [4.39, 8.75, 22.29], [0.87, 13.74, 22.29], [7.03, 12.44, 24.41], [3.46, 9.9, 24.47], [4.38, 12.37, 24.36], [0.84, 9.96, 24.54], [0.11, 8.87, 26.9], [3.47, 13.73, 26.38], [4.54, 8.61, 26.53], [0.78, 13.85, 26.49], [6.75, 12.87, 28.62], [3.89, 9.45, 28.87], [4.18, 12.43, 28.56], [1.08, 10.44, 28.92], [6.0, 5.08, 40.76], [3.65, 4.25, 41.02], [4.82, 3.41, 38.86], [4.82, 5.91, 38.89], [6.0, 5.07, 36.9], [3.65, 4.24, 36.92], [4.82, 3.4, 34.94], [4.81, 5.92, 34.94], [5.97, 5.1, 33.0], [3.65, 4.27, 32.97], [4.71, 3.4, 31.04], [4.89, 6.05, 30.78], [1.3, 3.41, 40.76], [6.0, 2.58, 41.02], [0.12, 1.74, 38.86], [0.12, 4.24, 38.89], [1.3, 3.41, 36.9], [6.0, 2.58, 36.92], [0.12, 1.74, 34.92], [0.11, 4.25, 34.94], [1.29, 3.43, 33.01], [5.98, 2.57, 32.92], [0.05, 1.76, 30.94], [0.05, 4.23, 31.03], [3.65, 6.74, 40.76], [1.3, 5.91, 41.02], [2.47, 5.07, 38.86], [2.47, 7.57, 38.89], [3.65, 6.74, 36.9], [1.3, 5.91, 36.92], [2.47, 5.07, 34.95], [2.47, 7.57, 34.93], [3.65, 6.75, 32.97], [1.32, 5.9, 32.97], [2.5, 5.0, 31.01], [2.46, 7.55, 30.89], [6.0, 10.08, 40.76], [3.65, 9.24, 41.02], [4.82, 8.41, 38.86], [4.82, 10.91, 38.89], [6.0, 10.07, 36.9], [3.65, 9.24, 36.92], [4.81, 8.42, 34.94], [4.83, 10.91, 34.92], [6.02, 10.06, 32.98], [3.61, 9.25, 32.96], [4.75, 8.43, 31.09], [4.88, 10.89, 31.01], [1.3, 8.41, 40.76], [6.0, 7.58, 41.02], [0.12, 6.74, 38.86], [0.12, 9.24, 38.89], [1.3, 8.41, 36.9], [6.0, 7.57, 36.92], [0.12, 6.74, 34.94], [0.13, 9.24, 34.94], [1.28, 8.39, 32.97], [5.99, 7.57, 32.97], [0.16, 6.69, 31.09], [0.03, 9.07, 30.83], [3.65, 11.74, 40.76], [1.3, 10.91, 41.02], [2.47, 10.07, 38.86], [2.47, 12.57, 38.89], [3.65, 11.74, 36.9], [1.3, 10.91, 36.92], [2.47, 10.08, 34.94], [2.48, 12.57, 34.92], [3.65, 11.74, 32.95], [1.29, 10.89, 32.94], [2.42, 10.12, 31.01], [2.53, 12.64, 30.88], [6.0, 0.08, 40.76], [3.65, 14.24, 41.02], [4.82, 13.4, 38.86], [4.82, 0.91, 38.89], [6.0, 0.08, 36.9], [3.65, 14.24, 36.92], [4.84, 13.4, 34.9], [4.83, 0.89, 34.93], [6.01, 0.07, 32.9], [3.7, 14.22, 32.9], [4.9, 13.39, 30.85], [4.8, 0.92, 30.8], [1.3, 13.41, 40.76], [6.0, 12.58, 41.02], [0.12, 11.74, 38.86], [0.12, 14.24, 38.89], [1.3, 13.4, 36.9], [6.0, 12.57, 36.92], [0.12, 11.75, 34.92], [0.12, 14.24, 34.91], [1.31, 13.4, 32.96], [6.02, 12.57, 32.87], [0.26, 11.71, 30.95], [0.21, 14.29, 30.86], [3.65, 1.75, 40.76], [1.3, 0.91, 41.02], [2.47, 0.08, 38.86], [2.47, 2.58, 38.89], [3.65, 1.74, 36.9], [1.3, 0.91, 36.92], [2.48, 0.07, 34.91], [2.47, 2.57, 34.94], [3.67, 1.74, 33.01], [1.28, 0.93, 32.94], [2.5, 0.1, 31.08], [2.42, 2.55, 31.04]], "largest_force_eV_per_A": 0.012}, "notes_on_the_results": {"warnings": ["The Fermi level has reached r²SCAN's own conduction band, whose carriers hold it back, so the barriers are less sure. The edges are read just behind the relaxed atoms.", "A negative barrier's size isn't reliable, since the edges were corrected after the charge had settled, and the k-mesh misses the band's extremum. It means that there is little or no barrier, and that the other is about the gap.", "The joined cell has rearranged, moving an atom of Cd in CdSe by 1.8 Å, and another search could end elsewhere."]}, "run_times": ["structure search with the learned potential PET-MAD and D3 (196 atoms): 268 s on 16 vCPUs (AMD EPYC).", "r²SCAN+rVV10 potentials and edges of a bulk crystal in our DFT code (4 atoms): 6 s on 16 vCPUs (AMD EPYC).", "HSE06 band edges of a bulk crystal in our DFT code (4 atoms): 26 s on 16 vCPUs (Intel Xeon).", "r²SCAN+rVV10 relaxation of a slab in our DFT code, 3 runs (88 to 196 atoms): 46 to 926 s each on 16 vCPUs (AMD EPYC).", "r²SCAN+rVV10 single point of a slab in our DFT code (196 atoms): 343 s on 60 vCPUs (Intel Xeon).", "r²SCAN+rVV10 single point of a slab in our DFT code, 2 runs (88 to 108 atoms): 183 to 193 s each on 16 vCPUs (AMD EPYC, Intel Xeon)."]}